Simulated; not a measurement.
{"property": "nucleation of a metal on a surface: a small cluster, flat against heaped", "metal": "W", "atoms": 3, "substrate": "bare wurtzite ZnO(10-10)", "series": ["W clusters on bare wurtzite ZnO(10-10), by the number of atoms", "Clusters of 3 atoms on bare wurtzite ZnO(10-10), by the metal", "Clusters of 3 W atoms, by the substrate"], "slab": "The slab was cut from the bulk crystal, with 4 bilayers, of which the lowest 2 are held. Its back is bare and relaxed. Its cell has 128 atoms.", "method": "Plane-wave PAW DFT, with a dipole correction, a 2×2 k-mesh shifted off Γ and 0.03 eV of Gaussian smearing, from which the energies are extrapolated to none. r²SCAN+rVV10 (cutoff 570 eV) chose the structures. PBEsol (510 eV) and rev-vdW-DF2 (510 eV) relaxed those again wherever they give a value, with no wider search. All are on r²SCAN+rVV10's lattice. In the DFT code each final energy had a search for lower electronic states with collinear spins, which doesn't try every magnetic order. There is no spin–orbit, zero-point or thermal term, and no vibrations were calculated. The free atom is in each method's lowest state, which needn't be the real atom's.", "search": "The learned potentials PET-MAD-S v1.6.0 and PET-OMat-S v1.0.0 (with D3) and a third one relaxed 370 random, grown and altered starts, and any that split or came within 4.3 Å of its periodic image was dropped. r²SCAN+rVV10 at 450 eV on a 1×1 k-mesh shifted off Γ began to relax 21 of their low structures, and went on with 6, of which 3 had the full settings. A potential also chose some of the relaxations' steps, but every structure here ends on DFT's own forces (at most 0.06 eV/Å, or 0.08 in the other relaxed methods).", "definitions": "A cluster is heaped if an atom sits on top of others, or stands over 1.2 Å above one and clearly further from the slab, so an upright one counts. Any other is called flat, and can be tilted, puckered or even three-dimensional. Either may be a saddle. One under which a bond of the slab has parted counts apart, as reacted. Reactions, alloying and defects weren't searched for. But for their difference, the energies are of the lower of flat and heaped, and a positive binding is a gain.", "known_errors": "This method missed our own marks against measurements. In r²SCAN+rVV10, dimers' binding on metals had a median error of 47% (0.09 eV; always guessing the measured median gives 34%), too strong in 6 of 14, with the right sign in 10 of 11 changes over 0.1 eV. Lone atoms' binding, nearly all on metals, had a median error of 26% (0.53 eV; always guessing the measured median gives 15%), too strong in 21 of 26, with the right sign in 48 of 62 changes over 0.1 eV. Whether the flat cluster of six is the lower gave the observed wetting in 50 of 59 pairs, and wrongly said 'wets' in 9 and 'does not wet' in 0, while guessing that metals alone are wetted gets 50. No nitride, silica or passivated face was among these. A search of twice the effort from another seed, on 25 random pairs of this sort, ended over 0.1 eV lower for 8 of 129 structures and as much higher for 1 (by at most 1.2 eV, or 11% of that one's binding against free atoms). It found 6 forms that the first hadn't, and missed 3. With a denser mesh (and a metal one layer thicker) or a wider sheet, the binding per atom of 12 clusters of four against free atoms moved by at most 0.09 eV (2%). Heaped less flat moved by at most 0.11 eV (10% of its mean size), but for one case whose new search missed the lowest heap, by 2.0 eV.", "doubts": ["Some of these results are doubtful; see the notes after them."], "energies_eV": {"heaped less flat, for the whole cluster (positive if flat is lower)": {"r²SCAN+rVV10": 0.49, "PBEsol": -0.14, "rev-vdW-DF2": 0.01}, "binding per atom, against lone adatoms": {"r²SCAN+rVV10": 2.11, "PBEsol": 2.82, "rev-vdW-DF2": 2.52}, "binding of the last atom, against a lone adatom": {"r²SCAN+rVV10": 3.01, "PBEsol": 3.98, "rev-vdW-DF2": 3.43}, "energy per atom over the bulk metal": {"r²SCAN+rVV10": 3.51, "PBEsol": 3.46, "rev-vdW-DF2": 3.23}, "binding per atom, against free atoms": {"r²SCAN+rVV10": 4.85, "PBEsol": 5.69, "rev-vdW-DF2": 5.5}}, "agreement_on_the_sign": {"heaped less flat, for the whole cluster (positive if flat is lower)": "the methods disagree", "binding per atom, against lone adatoms": "all 3 methods agree"}, "reacted_over_the_lowest_intact_in_r²SCAN+rVV10_eV": -3.26, "structures_in_r²SCAN+rVV10": {"surface_cell_ang": [[12.9, 0.0], [0.0, 10.39]], "flat": {"shape": "planar", "raised_atoms": 0, "distances_between_neighbours_ang": [2.34, 2.34, 2.34], "each_atom's_nearest_in_the_slab_ang": ["Zn 2.66, Zn 2.66", "O 1.94", "O 1.94"], "heights_over_the_clean_slab's_highest_atom_but_H_ang": [2.41, 1.9, 1.9], "largest_move_of_a_slab_atom_but_H_ang": 0.77, "bader_charge_e": 0.99, "atoms'_Hirshfeld_moments_muB": [0.3, 0.7, 0.7], "moment_of_the_cell_muB": 2.0, "highest_filled_and_lowest_empty_level_on_the_mesh_from_the_vacuum_eV": [-4.31, -3.99], "binding_within_the_cluster_lifted_off_and_frozen_eV": 7.97, "binding_of_that_frozen_cluster_to_the_slab_eV": 6.57, "distance_to_its_periodic_image_ang": 8.5, "atoms_from_its_middle_ang": ["W 0.00 -1.31 0.34", "W -1.17 0.65 -0.17", "W 1.17 0.65 -0.17"], "nearest_slab_atoms_ang": ["O -1.61 1.02 -2.03", "O 1.61 1.01 -2.03", "Zn 1.49 -1.46 -1.86", "Zn -1.49 -1.46 -1.85", "Zn 0.00 1.44 -3.06"]}, "heaped": {"shape": "planar", "raised_atoms": 1, "distances_between_neighbours_ang": [2.29, 2.35, 2.45], "each_atom's_nearest_in_the_slab_ang": ["O 2.24, O 2.25, O 2.49", "O 2.13, O 2.14", "Zn 3.85"], "heights_over_the_clean_slab's_highest_atom_but_H_ang": [1.16, 1.41, 3.24], "largest_move_of_a_slab_atom_but_H_ang": 0.47, "bader_charge_e": 1.55, "atoms'_Hirshfeld_moments_muB": [0.2, 0.0, -0.5], "moment_of_the_cell_muB": 0.0, "highest_filled_and_lowest_empty_level_on_the_mesh_from_the_vacuum_eV": [-3.64, -3.32], "binding_within_the_cluster_lifted_off_and_frozen_eV": 7.83, "binding_of_that_frozen_cluster_to_the_slab_eV": 6.21, "distance_to_its_periodic_image_ang": 8.0, "atoms_from_its_middle_ang": ["W -0.01 -1.17 -0.78", "W 0.00 1.27 -0.53", "W 0.01 -0.09 1.31"], "nearest_slab_atoms_ang": ["O 1.44 2.24 -1.75", "O -1.47 2.25 -1.75", "O 1.41 -2.59 -1.79", "O -1.43 -2.60 -1.78", "O -0.01 -0.37 -3.13", "Zn -1.74 0.26 -2.10", "Zn 1.71 0.27 -2.14", "Zn -0.01 -2.31 -3.22", "Zn -0.02 3.05 -2.88"]}, "reacted": {"shape": "planar", "distances_between_neighbours_ang": [2.4, 2.41, 2.62], "each_atom's_nearest_in_the_slab_ang": ["O 1.85, O 2.06, O 2.11", "Zn 2.48, Zn 2.53", "O 1.85, O 2.10, O 2.11"], "heights_over_the_clean_slab's_highest_atom_but_H_ang": [0.12, 2.1, 0.12], "slab_bonds_parted": {"O–Zn": 6}, "largest_move_of_a_slab_atom_but_H_ang": 3.05, "bader_charge_e": 2.79, "atoms'_Hirshfeld_moments_muB": [-0.2, 0.2, -0.2], "moment_of_the_cell_muB": 0.0, "highest_filled_and_lowest_empty_level_on_the_mesh_from_the_vacuum_eV": [-3.67, -3.44], "distance_to_its_periodic_image_ang": 10.2, "atoms_from_its_middle_ang": ["W -1.31 0.10 -0.66", "W 0.00 -0.29 1.32", "W 1.31 0.19 -0.66"], "nearest_slab_atoms_ang": ["O 1.72 1.99 -0.70", "O -1.78 1.89 -0.67", "O 0.00 -0.96 -1.85", "O 2.92 -0.78 -1.58", "O -2.97 -0.79 -1.61", "Zn 1.19 -2.39 0.78", "Zn -1.46 -2.32 0.91", "Zn -0.05 2.37 -1.68", "Zn 3.39 2.43 -1.70", "Zn -3.42 2.42 -1.68", "Zn -0.03 -0.20 -3.73"]}}, "lone_adatom": {"binding_against_the_free_atom_eV": {"r²SCAN+rVV10": 2.73, "PBEsol": 2.86, "rev-vdW-DF2": 2.98}, "in_r²SCAN+rVV10": {"each_atom's_nearest_in_the_slab_ang": ["O 1.96"], "heights_over_the_clean_slab's_highest_atom_but_H_ang": [1.66], "largest_move_of_a_slab_atom_but_H_ang": 0.61, "bader_charge_e": 0.5, "atoms'_Hirshfeld_moments_muB": [3.8], "moment_of_the_cell_muB": 4.0, "highest_filled_and_lowest_empty_level_on_the_mesh_from_the_vacuum_eV": [-4.69, -3.92]}}, "free_atom's_unpaired_electrons": {"r²SCAN+rVV10": 6.0, "PBEsol": 6.0, "rev-vdW-DF2": 6.0, "HSE06+D3(BJ)": 6.0}, "bulk_metal_cohesive_energy_eV": {"r²SCAN+rVV10": 8.35, "PBEsol": 9.14, "rev-vdW-DF2": 8.73}, "clean_slab_in_r²SCAN+rVV10": {"band_edges_from_the_vacuum_on_a_2x2_mesh_through_Gamma_eV": [-5.91, -4.65]}, "other_runs": "Those of the lone adatom, the clean slab and the other references are in this pair's record of two atoms, and each smaller cluster's in its own.", "notes_on_the_results": {"doubts": ["With 1, 2 and 3 W a reacted structure lies lower in r²SCAN+rVV10, so the intact ones that the energies use are only metastable."]}, "run_times": ["relaxations with a learned potential, and not DFT, 4 runs (131 atoms): 1 to 20 s each on one shared H100.", "search for a cluster's structures on the learned potential PET-MAD-S v1.6.0 (131 atoms): 905 s on 8 vCPUs (Intel Xeon).", "search for a cluster's structures on the learned potential PET-OMat-S v1.0.0 (131 atoms): 564 s on 8 vCPUs (AMD EPYC).", "r²SCAN+rVV10 points of a first look at a cluster, in the DFT code, 12 runs (131 atoms): 414 to 2,001 s each on 8 vCPUs (AMD EPYC, AMD EPYC 9755, Intel Xeon).", "r²SCAN+rVV10 points of a first look at a cluster (first steps chosen on PET-OMat-S v1.0.0, corrected to them), in the DFT code, 5 runs (131 atoms): 343 to 1,129 s each on 8 vCPUs (AMD EPYC, AMD EPYC 9755).", "r²SCAN+rVV10 points of a first look at a cluster (first steps chosen on PET-MAD-S v1.6.0, corrected to them), in the DFT code, 4 runs (131 atoms): 473 to 1,023 s each on 8 vCPUs (AMD EPYC, AMD EPYC 9755, Intel Xeon).", "r²SCAN+rVV10 points that relax a cluster (first steps chosen on PET-MAD-S v1.6.0, corrected to them), in the DFT code, 3 runs (131 atoms): 256 to 1,375 s each on 8 vCPUs (AMD EPYC, AMD EPYC 9755).", "r²SCAN+rVV10 points that relax a cluster (first steps chosen on PET-OMat-S v1.0.0, corrected to them), in the DFT code, 2 runs (131 atoms): 625 to 860 s each on 8 vCPUs (AMD EPYC, AMD EPYC 9755).", "r²SCAN+rVV10 points that relax a cluster, in the DFT code (131 atoms): 756 s on 8 vCPUs (AMD EPYC).", "r²SCAN+rVV10 points that relax a cluster, with the search for lower states (first steps chosen on PET-MAD-S v1.6.0, corrected to them), in the DFT code, 3 runs (131 atoms): 1,112 to 1,295 s each on 16 vCPUs (AMD EPYC).", "PBEsol points that relax a cluster, with the search for lower states (first steps chosen on PET-MAD-S v1.6.0, corrected to them), in the DFT code, 2 runs (131 atoms): 266 to 1,428 s each on 16 vCPUs (AMD EPYC, Intel Xeon).", "rev-vdW-DF2 points that relax a cluster, with the search for lower states (first steps chosen on PET-MAD-S v1.6.0, corrected to them), in the DFT code, 2 runs (131 atoms): 365 to 1,252 s each on 16 vCPUs (AMD EPYC, Intel Xeon).", "r²SCAN+rVV10 single points of a cluster lifted off its slab, with the search for lower states, in the DFT code, 2 runs (3 atoms): 244 to 316 s each on 8 vCPUs (AMD EPYC 9755, Intel Xeon)."]}